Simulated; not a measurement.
{"material": "F-43m SiC(111)B on P-3m1 HfS₂(0001)", "family": "junctions of semiconductors and insulators", "design": {"substrate": "HfS2", "film": "SiC", "fit": 1}, "method": "One abrupt interface between two stoichiometric slabs in vacuum, at 0 K, with the film strained to the substrate. Indices are on the axes of each space group's standard setting. Each crystal was relaxed beforehand in r²SCAN+rVV10 in VASP. The learned potential PET-MAD ranked its faces and endings, and with D3 chose the arrangement, and but for magnetic metals and some other magnets set the film's thinning and inner displacements and each slab's far face, which DFT holds as they are. r²SCAN+rVV10 in our DFT code (PAW, 480 eV, dipole correction) relaxed up to 6 Å on each side of the interface, and the same atoms of each slab alone, for up to three pairs of endings. The values are those of the pair with the highest work of separation less the cost of its two cuts, which is the potential's less what the bare slabs gain in DFT. Band edges are those of the unstrained bulk crystals in HSE06, plus any spin–orbit shift from r²SCAN in VASP, lined up by the atoms' potentials in each slab's middle, and followed to the interface along any field there.", "check_against_measurements": {"summary": "The valence offsets were compared with published measurements on 103 pairs, whatever face was measured, and the conduction offsets on 40, many of them derived from measured gaps. They were 0.91 and 0.93 eV off (root mean square). Half of the valence offsets were within 0.38 eV, but 19 missed by over 1 eV, and the worst by 3.9 eV. Sorted afterwards, those with a face that is said to be made neutral by a partly filled plane, or with a warning of a field, did no better than predicting no change, and those with a gap of over 6 eV were about 1.2 eV off. The work and the dipole are unchecked. About a fifth of the library was added after this comparison: most of its magnets, ordered alloys and semimetals, every crystal of over 24 atoms, and those with Pr, Nd or a noble gas.", "properties": {"valence offset": {"bar": "missed, with a mean error in a change of 0.92 eV, against a bar of 0.35 and 1.76 for predicting no change", "least_change_taken_as_resolved": "0.95 eV"}, "conduction offset": {"bar": "missed, with a mean error in a change of 0.70 eV, against a bar of 0.35 and 1.42 for predicting no change", "least_change_taken_as_resolved": "0.95 eV"}}}, "known_limit": "Our DFT code often warns that a k-mesh, which is shifted off Γ, lacks the crystal's symmetry. For 107 bulk crystals with that warning, the HSE06 gaps were within 0.1 eV of VASP's. Its effect on the slabs is untested.", "warnings": ["Nothing tests how far the two crystals would react in time, or whether this interface could be grown. Other faces, endings or oxygen contents can give very different values."], "caution": "Some of these results are doubtful; see the notes after them.", "substrate": {"formula": "HfS2", "space_group": "P-3m1", "lattice_lengths_A": [3.63, 3.63, 5.885], "face": "(0001)", "cells_in_the_ending": 1, "outer_planes_before_relaxing": "S, Hf at 1.4 Å, S at 2.9 Å", "on_the_relaxed_bare_face": "each element's outermost atom lies at a depth of 0.0 Å for S and 1.4 Å for Hf", "hse06_gap_eV": 1.85, "r2scan_rvv10_gap_without_spin_orbit_coupling_eV": 1.33, "spin_orbit_coupling_included": true, "bare_ionisation_energy_eV": 6.81, "bare_electron_affinity_eV": 4.96}, "film": {"formula": "SiC", "space_group": "F-43m", "lattice_lengths_A": [4.35, 4.35, 4.35], "face": "(111)B", "cells_in_the_ending": 4, "outer_planes_before_relaxing": "Si, C₄ at 1.9 Å, Si₄ at 2.5 Å", "on_the_relaxed_bare_face": "each element's outermost atom lies at a depth of 0.0 Å for Si and 0.9 Å for C", "note": "The lattice lengths are the unstrained crystal's, and the bare levels the strained film's.", "hse06_gap_eV": 2.22, "r2scan_rvv10_gap_without_spin_orbit_coupling_eV": 1.68, "spin_orbit_coupling_included": false, "bare_ionisation_energy_eV": 6.14, "bare_electron_affinity_eV": 3.92}, "fit": "4 cells of SiC(111)B on 3 of HfS₂(0001), with [1-10] along [1-100], in 34.2 Å² and 108 atoms; the film is strained by +2.2% and +2.2% in the plane and −0.4% along its normal", "values": {"valence_offset_eV": 0.61, "conduction_offset_eV": 0.99, "work_of_separation_J_per_m2": 0.69, "shortest_distance_across_A": 2.22, "interface_dipole_eV": -0.06, "alignment": "staggered (type II), with the lower conduction edge in HfS₂ and the higher valence edge in SiC"}, "standard_errors": {"valence_offset_eV": 0.11, "conduction_offset_eV": 0.11, "interface_dipole_eV": 0.11}, "definitions": {"valence_offset_eV": "The film's valence edge less the substrate's.", "conduction_offset_eV": "The film's conduction edge less the substrate's.", "work_of_separation_J_per_m2": "The energy to part the interface into two relaxed slabs, with the film still strained.", "shortest_distance_across_A": "The shortest distance between an atom of the substrate and one of the film.", "interface_dipole_eV": "How far joining raises the film's levels against the substrate's, from where a common vacuum level puts them.", "standard_errors": "Rough allowances for tied endings, a field in a slab, charge in r²SCAN's bands or a semimetal's gap on the k-mesh. They aren't statistical, and leave out the method's own error."}, "search": ["the learned potential PET-MAD, with D3's dispersion, relaxed 32 placings of 2 pairs of endings, and has a work of separation of 0.90 J/m² for this one", "HfS₂ ends, before relaxing and in one cell of its face, in S, Hf at 1.4 Å, S at 2.9 Å", "SiC(111)B is made neutral by a partly filled outer plane, and ends, before relaxing and in 4 cells of its face, in Si, C₄ at 1.9 Å, Si₄ at 2.5 Å"], "other_endings": ["in the same DFT with SiC ending in C₃, Si₄ at 0.6 Å, C₄ at 2.5 Å, which ranks 0.45 J/m² behind: valence offset −0.61 eV, conduction offset −0.23 eV, dipole +0.33 eV and work of separation 0.41 J/m², with a bare ionisation energy of 7.74 eV for SiC and C–S nearest across (its joined cell's furthest atom, of Hf, moved 0.60 Å; less sure, for a field in a slab, next to no gap in the joined cell and states deep in a bare slab's gap)"], "bonding": "shortest distance across 2.22 Å (Si–S, the film's atom first); contacts within 1.17 times their covalent radii and 0.7 Å of both atoms' shortest: Si–S 2.9 per nm² at 2.22 Å", "structure": {"cell_A": [[0.0, 6.287, 0.0], [-5.445, -3.144, 0.0], [0.0, 0.0, 57.6]], "symbols": "S Hf S S Hf S S Hf S S Hf S S Hf S S Hf S S Hf S S Hf S S Hf S S Hf S S Hf S S Hf S Si Si Si C C C C Si Si Si Si C C C C Si Si Si Si C C C C Si Si Si Si C C C C Si Si Si Si C C C C Si Si Si Si C C C C Si Si Si Si C C C C Si Si Si Si C C C C Si Si Si Si C C C C Si", "substrate_atoms": 36, "positions_from_the_learned_potential_A": [[-1.82, 1.04, 6.83], [-3.64, -0.01, 8.26], [-3.63, 2.09, 9.7], [-1.81, 1.05, 12.71], [-3.63, 0.0, 14.14], [-3.63, 2.1, 15.58], [-1.81, 1.05, 18.59], [-3.63, 0.0, 20.03], [-3.63, 2.1, 21.46], [-1.84, 1.01, 24.41], [-3.74, 0.05, 25.81], [-3.66, 2.1, 27.31], [-3.63, 4.18, 6.83], [-0.01, 6.27, 8.26], [-0.0, 2.09, 9.7], [-3.63, -2.1, 12.71], [0.0, 0.0, 14.14], [-5.44, -1.05, 15.58], [-3.63, -2.1, 18.59], [0.0, 0.0, 20.03], [-5.44, -1.05, 21.46], [-3.63, -2.07, 24.41], [-5.39, -3.1, 25.82], [-0.03, 2.1, 27.29], [-0.0, 4.18, 6.83], [-1.82, 3.13, 8.26], [-1.82, 5.23, 9.7], [-0.0, 4.19, 12.71], [-1.81, 3.14, 14.14], [-1.81, 5.24, 15.58], [-0.0, 4.19, 18.59], [-1.81, 3.14, 20.03], [-1.81, 5.24, 21.46], [-0.07, 4.21, 24.41], [-1.86, 3.05, 25.81], [-1.85, -1.05, 27.28], [-0.94, 3.62, 50.77], [-0.94, 0.56, 50.77], [-3.74, -1.05, 50.77], [-4.63, -2.57, 50.51], [-4.63, 0.46, 50.51], [-1.81, 2.09, 50.5], [-1.88, -1.05, 50.55], [-4.6, 0.53, 48.63], [-4.6, -2.63, 48.63], [-1.88, -1.05, 48.54], [-1.88, 2.09, 48.63], [-2.79, 3.66, 48.01], [-2.79, 0.52, 48.01], [-0.06, 2.09, 47.98], [-0.06, 5.24, 48.0], [-2.78, 0.52, 46.1], [-2.78, 3.67, 46.1], [-0.06, 5.24, 46.1], [-0.06, 2.09, 46.1], [-0.97, 3.67, 45.49], [-0.97, 0.52, 45.49], [-3.69, -1.05, 45.49], [-3.69, 2.09, 45.49], [-0.97, 0.52, 43.6], [-0.97, 3.67, 43.6], [-3.69, 2.09, 43.6], [-3.69, -1.05, 43.6], [-4.6, 0.52, 42.99], [-4.6, -2.62, 42.99], [-1.87, -1.05, 42.99], [-1.87, 2.09, 42.99], [-4.6, -2.62, 41.1], [-4.6, 0.52, 41.1], [-1.87, 2.09, 41.1], [-1.87, -1.05, 41.1], [-2.78, 0.52, 40.48], [-2.78, 3.67, 40.48], [-0.06, 5.24, 40.48], [-0.06, 2.09, 40.48], [-2.78, 3.67, 38.6], [-2.78, 0.52, 38.6], [-0.06, 2.09, 38.6], [-0.06, 5.24, 38.6], [-0.97, 0.52, 37.98], [-0.97, 3.67, 37.98], [-3.69, 2.09, 37.98], [-3.69, -1.05, 37.98], [-0.97, 3.67, 36.09], [-0.97, 0.52, 36.09], [-3.69, -1.05, 36.09], [-3.69, 2.09, 36.09], [-4.6, -2.62, 35.48], [-4.6, 0.52, 35.48], [-1.87, 2.09, 35.48], [-1.87, -1.05, 35.48], [-4.6, 0.51, 33.58], [-4.6, -2.61, 33.58], [-1.87, -1.05, 33.61], [-1.86, 2.09, 33.58], [-2.78, 3.67, 33.04], [-2.78, 0.52, 33.03], [-0.06, 2.09, 32.85], [-0.07, 5.24, 33.03], [-2.82, 0.59, 31.15], [-2.82, 3.6, 31.15], [-5.43, 2.09, 31.15], [-0.06, 2.09, 30.78], [-1.04, 3.79, 30.45], [-1.04, 0.41, 30.45], [-3.55, -1.05, 30.45], [-3.69, 2.1, 30.67], [-1.87, -1.05, 29.5]], "relaxed_positions_A": [[-1.82, 1.04, 6.83], [-3.64, -0.01, 8.26], [-3.63, 2.09, 9.7], [-1.81, 1.05, 12.71], [-3.63, 0.0, 14.14], [-3.63, 2.1, 15.58], [-1.81, 1.05, 18.59], [-3.63, 0.0, 20.03], [-3.63, 2.1, 21.46], [-1.84, 0.99, 24.44], [-3.75, 0.07, 25.85], [-3.66, 2.09, 27.37], [-3.63, 4.18, 6.83], [-0.01, 6.27, 8.26], [-0.0, 2.09, 9.7], [-3.63, -2.1, 12.71], [0.0, 0.0, 14.14], [-5.44, -1.05, 15.58], [-3.63, -2.1, 18.59], [0.0, 0.0, 20.03], [-5.44, -1.05, 21.46], [-3.62, -2.06, 24.44], [-5.38, -3.11, 25.86], [-0.04, 2.1, 27.32], [-0.0, 4.18, 6.83], [-1.82, 3.13, 8.26], [-1.82, 5.23, 9.7], [0.0, 4.19, 12.71], [-1.81, 3.14, 14.14], [-1.81, 5.24, 15.58], [0.0, 4.19, 18.59], [-1.81, 3.14, 20.03], [-1.81, 5.24, 21.46], [-0.09, 4.21, 24.44], [-1.87, 3.04, 25.86], [-1.85, -1.05, 27.29], [-0.94, 3.62, 50.78], [-0.94, 0.56, 50.78], [-3.74, -1.05, 50.78], [-4.63, -2.57, 50.51], [-4.63, 0.46, 50.51], [-1.8, 2.09, 50.51], [-1.87, -1.05, 50.55], [-4.59, 0.53, 48.63], [-4.59, -2.63, 48.63], [-1.87, -1.05, 48.54], [-1.88, 2.09, 48.63], [-2.78, 3.66, 48.01], [-2.78, 0.52, 48.01], [-0.06, 2.09, 47.98], [-0.06, 5.24, 48.01], [-2.78, 0.52, 46.11], [-2.78, 3.67, 46.11], [-0.06, 5.24, 46.11], [-0.06, 2.09, 46.11], [-0.96, 3.67, 45.49], [-0.96, 0.52, 45.49], [-3.69, -1.05, 45.49], [-3.69, 2.09, 45.49], [-0.96, 0.52, 43.61], [-0.96, 3.67, 43.61], [-3.69, 2.09, 43.61], [-3.69, -1.05, 43.61], [-4.59, 0.52, 42.99], [-4.59, -2.62, 42.99], [-1.87, -1.05, 42.99], [-1.87, 2.09, 42.99], [-4.59, -2.62, 41.1], [-4.59, 0.52, 41.1], [-1.87, 2.09, 41.1], [-1.87, -1.05, 41.1], [-2.78, 0.52, 40.49], [-2.78, 3.67, 40.49], [-0.06, 5.24, 40.49], [-0.06, 2.09, 40.49], [-2.78, 3.67, 38.6], [-2.78, 0.52, 38.6], [-0.06, 2.09, 38.6], [-0.06, 5.24, 38.6], [-0.96, 0.52, 37.99], [-0.96, 3.67, 37.99], [-3.69, 2.09, 37.99], [-3.69, -1.05, 37.99], [-0.96, 3.67, 36.1], [-0.96, 0.52, 36.1], [-3.69, -1.05, 36.1], [-3.69, 2.09, 36.1], [-4.59, -2.62, 35.48], [-4.59, 0.52, 35.48], [-1.87, 2.09, 35.48], [-1.87, -1.05, 35.48], [-4.6, 0.51, 33.58], [-4.6, -2.61, 33.58], [-1.87, -1.05, 33.61], [-1.86, 2.1, 33.58], [-2.78, 3.67, 33.03], [-2.78, 0.52, 33.03], [-0.06, 2.09, 32.84], [-0.06, 5.24, 33.03], [-2.81, 0.58, 31.16], [-2.81, 3.61, 31.16], [-5.44, 2.1, 31.16], [-0.06, 2.1, 30.8], [-1.03, 3.78, 30.43], [-1.03, 0.41, 30.43], [-3.55, -1.05, 30.43], [-3.69, 2.09, 30.64], [-1.87, -1.05, 29.51]], "largest_force_eV_per_A": 0.026}, "notes_on_the_results": {"warnings": ["The slab of SiC carries a field, by which its levels are put 0.72 eV higher at the interface than in its middle. The values are less sure for that.", "Alone, the slab of SiC has states deep in its gap, as a face that isn't fully reconstructed does. Its bare levels, the dipole and the work may therefore be far from a real surface's, and so may the line-up where the crystals hardly bond.", "The joined cell has next to no gap in r²SCAN, so the offsets depend on how the states there are filled.", "The joined cell has rearranged, moving an atom of Si in SiC by 2.0 Å, and another search could end elsewhere.", "Alone, the slab of SiC has rearranged, moving an atom of Si by 2.1 Å, much as in the joined cell. Its bare levels are that slab's, and the work is measured against it."]}, "run_times": ["structure search with the learned potential PET-MAD and D3 (108 atoms): 342 s on 16 vCPUs (AMD EPYC).", "r²SCAN+rVV10 potentials and edges of a bulk crystal in our DFT code, 2 runs (2 to 3 atoms): 5 to 6 s each on 16 vCPUs (AMD EPYC, Intel Xeon).", "HSE06 band edges of a bulk crystal in our DFT code, 2 runs (2 to 3 atoms): 8 s each on 16 vCPUs (AMD EPYC, Intel Xeon).", "r²SCAN+rVV10 relaxation of a slab in our DFT code, 5 runs (36 to 108 atoms): 26 to 232 s each on 16 vCPUs (AMD EPYC).", "r²SCAN+rVV10 single point of a slab in our DFT code, 5 runs (36 to 108 atoms): 16 to 117 s each on 16 vCPUs (AMD EPYC, Intel Xeon)."]}